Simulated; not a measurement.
{"material": "Fm-3m Mg₂Ge(111) on C2/m As₂Te₃(001)", "family": "junctions of semiconductors and insulators", "design": {"substrate": "As2Te3", "film": "Mg2Ge", "fit": 1}, "method": "One abrupt interface between two stoichiometric slabs in vacuum, at 0 K, with the film strained to the substrate. Indices are on the axes of each space group's standard setting. Each crystal was relaxed beforehand in r²SCAN+rVV10 in VASP. The learned potential PET-MAD ranked its faces and endings, and with D3 chose the arrangement, and but for magnetic metals and some other magnets set the film's thinning and inner displacements and each slab's far face, which DFT holds as they are. r²SCAN+rVV10 in our DFT code (PAW, 480 eV, dipole correction) relaxed up to 6 Å on each side of the interface, and the same atoms of each slab alone, for up to three pairs of endings. The values are those of the pair with the highest work of separation less the cost of its two cuts, which is the potential's less what the bare slabs gain in DFT. Band edges are those of the unstrained bulk crystals in HSE06, plus any spin–orbit shift from r²SCAN in VASP, lined up by the atoms' potentials in each slab's middle, and followed to the interface along any field there.", "check_against_measurements": {"summary": "The valence offsets were compared with published measurements on 103 pairs, whatever face was measured, and the conduction offsets on 40, many of them derived from measured gaps. They were 0.91 and 0.93 eV off (root mean square). Half of the valence offsets were within 0.38 eV, but 19 missed by over 1 eV, and the worst by 3.9 eV. Sorted afterwards, those with a face that is said to be made neutral by a partly filled plane, or with a warning of a field, did no better than predicting no change, and those with a gap of over 6 eV were about 1.2 eV off. The work and the dipole are unchecked. About a fifth of the library was added after this comparison: most of its magnets, ordered alloys and semimetals, every crystal of over 24 atoms, and those with Pr, Nd or a noble gas.", "properties": {"valence offset": {"bar": "missed, with a mean error in a change of 0.92 eV, against a bar of 0.35 and 1.76 for predicting no change", "least_change_taken_as_resolved": "0.95 eV"}, "conduction offset": {"bar": "missed, with a mean error in a change of 0.70 eV, against a bar of 0.35 and 1.42 for predicting no change", "least_change_taken_as_resolved": "0.95 eV"}}}, "known_limit": "Our DFT code often warns that a k-mesh, which is shifted off Γ, lacks the crystal's symmetry. For 107 bulk crystals with that warning, the HSE06 gaps were within 0.1 eV of VASP's. Its effect on the slabs is untested.", "warnings": ["Spin–orbit coupling may close or invert As₂Te₃'s gap, which these edges don't allow for, so they may be out by a few tenths of an eV.", "Nothing tests how far the two crystals would react in time, or whether this interface could be grown. Other faces, endings or oxygen contents can give very different values."], "caution": "Some of these results are doubtful; see the notes after them.", "substrate": {"formula": "As2Te3", "space_group": "C2/m", "lattice_lengths_A": [14.653, 4.022, 10.022], "face": "(001)", "cells_in_the_ending": 1, "outer_planes_before_relaxing": "As, Te at 1.0 Å, Te at 1.5 Å, As at 3.0 Å", "on_the_relaxed_bare_face": "each element's outermost atom lies at a depth of 0.0 Å for As and 0.8 Å for Te", "hse06_gap_eV": 0.67, "r2scan_rvv10_gap_without_spin_orbit_coupling_eV": 0.57, "spin_orbit_coupling_included": true, "bare_ionisation_energy_eV": 4.89, "bare_electron_affinity_eV": 4.23}, "film": {"formula": "Mg2Ge", "space_group": "Fm-3m", "lattice_lengths_A": [6.343, 6.343, 6.343], "face": "(111)", "cells_in_the_ending": 1, "outer_planes_before_relaxing": "Mg, Ge at 0.9 Å, Mg at 1.8 Å", "on_the_relaxed_bare_face": "each element's outermost atom lies at a depth of 0.0 Å for Mg and 0.7 Å for Ge", "note": "The lattice lengths are the unstrained crystal's, and the bare levels the strained film's.", "hse06_gap_eV": 0.42, "r2scan_rvv10_gap_without_spin_orbit_coupling_eV": 0.39, "spin_orbit_coupling_included": true, "bare_ionisation_energy_eV": 3.11, "bare_electron_affinity_eV": 2.69}, "fit": "7 cells of Mg₂Ge(111) on 4 of As₂Te₃(001), with [1-21] along [1-10], in 117.9 Å² and 267 atoms; the film is strained by −0.1% and −3.2% in the plane and +1.0% along its normal", "values": {"valence_offset_eV": 0.36, "conduction_offset_eV": 0.12, "work_of_separation_J_per_m2": 0.67, "shortest_distance_across_A": 2.7, "interface_dipole_eV": -1.42, "alignment": "between types I and II, as the two conduction edges are nearly level"}, "standard_errors": {}, "definitions": {"valence_offset_eV": "The film's valence edge less the substrate's.", "conduction_offset_eV": "The film's conduction edge less the substrate's.", "work_of_separation_J_per_m2": "The energy to part the interface into two relaxed slabs, with the film still strained.", "shortest_distance_across_A": "The shortest distance between an atom of the substrate and one of the film.", "interface_dipole_eV": "How far joining raises the film's levels against the substrate's, from where a common vacuum level puts them."}, "search": ["the learned potential PET-MAD, with D3's dispersion, relaxed 32 placings, and has a work of separation of 0.81 J/m² for this one", "As₂Te₃ ends, before relaxing and in one cell of its face, in As, Te at 1.0 Å, Te at 1.5 Å, As at 3.0 Å", "Mg₂Ge ends, before relaxing and in one cell of its face, in Mg, Ge at 0.9 Å, Mg at 1.8 Å"], "other_endings": [], "bonding": "shortest distance across 2.70 Å (Mg–As, the film's atom first); contacts within 1.17 times their covalent radii and 0.7 Å of both atoms' shortest: Mg–As 4.2 per nm² at 2.70–2.93 Å, Mg–Te 5.1 per nm² at 2.86–3.10 Å", "structure": {"cell_A": [[2.011, 7.327, 0.0], [-14.076, 7.327, 0.0], [0.0, 0.0, 69.12]], "symbols": "As Te Te As Te Te As Te Te As As Te Te As Te Te As Te Te As As Te Te As Te Te As Te Te As As Te Te As Te Te As Te Te As As Te Te As Te Te As Te Te As As Te Te As Te Te As Te Te As As Te Te As Te Te As Te Te As As Te Te As Te Te As Te Te As As Te Te As Te Te As Te Te As As Te Te As Te Te As Te Te As As Te Te As Te Te As Te Te As As Te Te As Te Te As Te Te As Mg Ge Mg Mg Ge Mg Mg Ge Mg Mg Ge Mg Mg Ge Mg Mg Ge Mg Mg Ge Mg Mg Ge Mg Mg Ge Mg Mg Ge Mg Mg Ge Mg Mg Ge Mg Mg Ge Mg Mg Ge Mg Mg Ge Mg Mg Ge Mg Mg Ge Mg Mg Ge Mg Mg Ge Mg Mg Ge Mg Mg Ge Mg Mg Ge Mg Mg Ge Mg Mg Ge Mg Mg Ge Mg Mg Ge Mg Mg Ge Mg Mg Ge Mg Mg Ge Mg Mg Ge Mg Mg Ge Mg Mg Ge Mg Mg Ge Mg Mg Ge Mg Mg Ge Mg Mg Ge Mg Mg Ge Mg Mg Ge Mg Mg Ge Mg Mg Ge Mg Mg Ge Mg Mg Ge Mg Mg Ge Mg Mg Ge Mg Mg Ge Mg Mg Ge Mg Mg Ge Mg Mg Ge Mg Mg Ge Mg", "substrate_atoms": 120, "positions_from_the_learned_potential_A": [[-10.04, 6.98, 7.37], [-10.05, 9.43, 8.22], [-10.04, 13.23, 8.81], [-8.05, 8.63, 10.18], [-8.04, 11.13, 11.28], [-10.06, 7.62, 11.94], [-10.05, 10.15, 13.03], [-10.05, 12.77, 14.49], [-8.04, 9.25, 14.96], [-8.04, 11.68, 15.99], [-10.05, 7.87, 17.25], [-10.05, 10.3, 18.27], [-12.06, 6.78, 18.74], [-8.04, 9.4, 20.2], [-8.04, 11.93, 21.29], [-10.05, 8.43, 21.94], [-10.05, 10.96, 23.02], [-10.05, 13.58, 24.48], [-8.04, 10.06, 24.95], [-8.04, 12.49, 25.98], [-10.05, 8.68, 27.23], [-10.05, 11.11, 28.26], [-8.04, 7.59, 28.73], [-8.04, 10.21, 30.19], [-10.0, 5.45, 31.29], [-10.03, 9.35, 32.06], [-10.05, 11.82, 33.06], [-12.02, 7.5, 34.74], [-8.11, 11.01, 35.07], [-10.03, 6.14, 36.03], [-6.02, 6.98, 7.37], [-6.03, 9.43, 8.22], [-8.03, 5.91, 8.81], [-4.03, 8.63, 10.18], [-6.03, 3.81, 11.28], [-6.03, 7.62, 11.94], [-6.03, 10.15, 13.03], [-8.04, 5.44, 14.49], [-4.02, 9.25, 14.96], [-6.03, 4.35, 15.99], [-6.03, 7.87, 17.25], [-6.03, 10.3, 18.27], [-8.04, 6.78, 18.74], [-4.02, 9.4, 20.2], [-6.03, 4.61, 21.29], [-6.03, 8.43, 21.94], [-6.03, 10.96, 23.02], [-8.04, 6.25, 24.48], [-4.02, 10.06, 24.95], [-6.03, 5.16, 25.98], [-6.03, 8.68, 27.23], [-6.03, 11.11, 28.26], [-4.02, 7.59, 28.73], [-4.02, 10.21, 30.19], [-5.99, 5.38, 31.41], [-6.07, 9.25, 31.95], [-8.01, 4.39, 32.98], [-7.89, 7.17, 34.81], [-6.12, 3.24, 34.95], [-5.98, 5.65, 36.01], [-12.05, 14.3, 7.37], [0.0, 2.1, 8.22], [0.01, 5.91, 8.81], [-12.07, 8.63, 10.18], [-12.06, 11.13, 11.28], [-0.0, 0.3, 11.94], [-0.0, 2.82, 13.03], [-0.0, 5.44, 14.49], [-12.06, 9.25, 14.96], [-12.06, 11.68, 15.99], [-0.0, 0.54, 17.25], [-0.0, 2.98, 18.27], [0.0, 6.78, 18.74], [-12.06, 9.4, 20.2], [-12.06, 11.93, 21.29], [-0.0, 1.1, 21.94], [-0.0, 3.63, 23.02], [-0.0, 6.25, 24.48], [-12.06, 10.06, 24.95], [-12.06, 12.49, 25.98], [-0.0, 1.35, 27.23], [-0.0, 3.79, 28.26], [-12.06, 7.59, 28.73], [-12.06, 10.21, 30.19], [-12.13, 12.74, 31.3], [0.03, 1.84, 31.89], [0.02, 4.35, 33.04], [-0.45, 6.98, 34.39], [-12.0, 11.13, 35.06], [-12.24, 13.68, 35.68], [-2.0, 6.98, 7.37], [-4.02, 2.1, 8.22], [-4.01, 5.91, 8.81], [-2.01, 1.3, 10.18], [-2.01, 3.81, 11.28], [-2.01, 7.62, 11.94], [-4.02, 2.82, 13.03], [-4.02, 5.44, 14.49], [-2.01, 1.92, 14.96], [-2.01, 4.35, 15.99], [-2.01, 7.87, 17.25], [-4.02, 2.98, 18.27], [-4.02, 6.78, 18.74], [-2.01, 2.07, 20.2], [-2.01, 4.61, 21.29], [-2.01, 8.43, 21.94], [-4.02, 3.63, 23.02], [-4.02, 6.25, 24.48], [-2.01, 2.73, 24.95], [-2.01, 5.16, 25.98], [-2.01, 8.68, 27.23], [-4.02, 3.79, 28.26], [0.0, 7.59, 28.73], [-2.01, 2.88, 30.19], [-2.07, 5.33, 31.39], [-2.03, 9.16, 31.85], [-3.92, 4.3, 33.19], [-4.1, 6.89, 34.68], [-1.89, 3.18, 34.93], [-1.17, 5.41, 36.38], [-2.69, 8.66, 61.75], [-4.02, 3.78, 61.01], [-2.2, 2.03, 60.0], [-4.04, 3.78, 58.2], [-2.22, 2.03, 57.24], [-2.68, 8.66, 56.33], [-2.22, 2.03, 54.5], [-2.69, 8.66, 53.56], [-4.02, 3.78, 52.63], [-2.7, 8.66, 50.8], [-4.03, 3.78, 49.87], [-2.21, 2.03, 48.93], [-4.04, 3.78, 47.1], [-2.21, 2.03, 46.17], [-2.68, 8.66, 45.24], [-2.22, 2.03, 43.4], [-2.69, 8.67, 42.49], [-4.02, 3.79, 41.49], [-2.7, 8.69, 39.66], [-4.02, 3.82, 38.73], [-2.2, 2.1, 37.69], [-1.54, 4.48, 61.75], [-0.86, 6.92, 61.01], [0.96, 5.17, 60.0], [-0.88, 6.92, 58.2], [0.94, 5.17, 57.24], [-1.54, 4.48, 56.33], [0.94, 5.17, 54.5], [-1.54, 4.48, 53.56], [-0.86, 6.92, 52.63], [-1.55, 4.48, 50.8], [-0.87, 6.92, 49.87], [0.95, 5.17, 48.93], [-0.88, 6.92, 47.1], [0.95, 5.17, 46.17], [-1.54, 4.48, 45.24], [0.94, 5.17, 43.4], [-1.54, 4.48, 42.49], [-0.86, 6.93, 41.53], [-1.58, 4.51, 39.67], [-0.84, 7.0, 38.78], [1.01, 5.07, 37.92], [-11.31, 10.76, 61.75], [-10.63, 13.2, 61.01], [-8.81, 11.45, 60.0], [-10.65, 13.2, 58.2], [-8.82, 11.45, 57.24], [-11.3, 10.76, 56.33], [-8.83, 11.45, 54.5], [-11.31, 10.76, 53.56], [-10.63, 13.2, 52.63], [-11.32, 10.76, 50.8], [-10.64, 13.2, 49.87], [-8.81, 11.45, 48.93], [-10.65, 13.2, 47.1], [-8.82, 11.45, 46.17], [-11.3, 10.76, 45.24], [-8.83, 11.45, 43.4], [-11.31, 10.75, 42.51], [-10.62, 13.18, 41.53], [-11.33, 10.7, 39.71], [-10.61, 13.16, 38.8], [-8.86, 11.34, 37.85], [-0.39, 0.29, 61.75], [0.29, 2.73, 61.01], [-11.97, 8.31, 60.0], [0.26, 2.73, 58.2], [-11.98, 8.31, 57.24], [-0.39, 0.29, 56.33], [-11.99, 8.31, 54.5], [-0.39, 0.29, 53.56], [0.28, 2.73, 52.63], [-0.4, 0.29, 50.8], [0.28, 2.73, 49.87], [-11.97, 8.31, 48.93], [0.27, 2.73, 47.1], [-11.98, 8.31, 46.17], [-0.39, 0.29, 45.24], [-11.99, 8.31, 43.4], [-0.39, 0.28, 42.5], [0.27, 2.73, 41.52], [-0.38, 0.28, 39.68], [0.27, 2.69, 38.81], [-11.99, 8.31, 37.68], [-7.0, 9.71, 61.75], [-8.33, 4.83, 61.01], [-4.5, 10.41, 60.0], [-8.35, 4.82, 58.2], [-4.51, 10.41, 57.24], [-6.99, 9.71, 56.33], [-4.52, 10.41, 54.5], [-7.0, 9.71, 53.56], [-8.33, 4.83, 52.63], [-7.01, 9.71, 50.8], [-8.34, 4.83, 49.87], [-4.5, 10.41, 48.93], [-8.35, 4.82, 47.1], [-4.51, 10.41, 46.17], [-6.99, 9.71, 45.24], [-4.52, 10.41, 43.4], [-7.0, 9.71, 42.5], [-8.32, 4.83, 41.51], [-7.02, 9.71, 39.69], [-8.33, 4.82, 38.75], [-4.51, 10.37, 37.79], [-10.16, 6.57, 61.75], [-9.48, 9.01, 61.01], [-7.66, 7.27, 60.0], [-9.5, 9.01, 58.2], [-7.67, 7.27, 57.24], [-10.15, 6.57, 56.33], [-7.68, 7.27, 54.5], [-10.16, 6.57, 53.56], [-9.48, 9.01, 52.63], [-10.17, 6.57, 50.8], [-9.49, 9.01, 49.87], [-7.66, 7.27, 48.93], [-9.5, 9.01, 47.1], [-7.67, 7.27, 46.17], [-10.15, 6.57, 45.24], [-7.68, 7.27, 43.4], [-10.16, 6.56, 42.51], [-9.48, 8.99, 41.52], [-10.18, 6.54, 39.68], [-9.52, 8.96, 38.79], [-7.65, 7.33, 37.81], [-5.85, 5.52, 61.75], [-5.17, 7.97, 61.01], [-3.35, 6.22, 60.0], [-5.19, 7.96, 58.2], [-3.37, 6.22, 57.24], [-5.84, 5.52, 56.33], [-3.37, 6.22, 54.5], [-5.85, 5.52, 53.56], [-5.17, 7.97, 52.63], [-5.86, 5.52, 50.8], [-5.18, 7.97, 49.87], [-3.35, 6.22, 48.93], [-5.19, 7.96, 47.1], [-3.36, 6.22, 46.17], [-5.84, 5.52, 45.24], [-3.37, 6.22, 43.4], [-5.85, 5.52, 42.5], [-5.17, 7.97, 41.51], [-5.85, 5.54, 39.66], [-5.18, 7.99, 38.79], [-3.42, 6.31, 37.59]], "relaxed_positions_A": [[-10.04, 6.98, 7.37], [-10.05, 9.43, 8.22], [-10.04, 13.23, 8.81], [-8.05, 8.63, 10.18], [-8.04, 11.13, 11.28], [-10.06, 7.62, 11.94], [-10.05, 10.15, 13.03], [-10.05, 12.77, 14.49], [-8.04, 9.25, 14.96], [-8.04, 11.68, 15.99], [-10.05, 7.87, 17.25], [-10.05, 10.3, 18.27], [-12.06, 6.78, 18.74], [-8.04, 9.4, 20.2], [-8.04, 11.93, 21.29], [-10.05, 8.43, 21.94], [-10.05, 10.96, 23.02], [-10.05, 13.58, 24.48], [-8.04, 10.06, 24.95], [-8.04, 12.49, 25.98], [-10.05, 8.68, 27.23], [-10.05, 11.11, 28.26], [-8.04, 7.59, 28.73], [-8.04, 10.21, 30.19], [-9.99, 5.42, 31.26], [-10.02, 9.33, 32.02], [-10.02, 11.79, 33.08], [-11.98, 7.43, 34.67], [-8.09, 10.96, 35.1], [-9.99, 6.08, 36.1], [-6.02, 6.98, 7.37], [-6.03, 9.43, 8.22], [-8.03, 5.91, 8.81], [-4.03, 8.63, 10.18], [-6.03, 3.81, 11.28], [-6.03, 7.62, 11.94], [-6.03, 10.15, 13.03], [-8.04, 5.44, 14.49], [-4.02, 9.25, 14.96], [-6.03, 4.35, 15.99], [-6.03, 7.87, 17.25], [-6.03, 10.3, 18.27], [-8.04, 6.78, 18.74], [-4.02, 9.4, 20.2], [-6.03, 4.61, 21.29], [-6.03, 8.43, 21.94], [-6.03, 10.96, 23.02], [-8.04, 6.25, 24.48], [-4.02, 10.06, 24.95], [-6.03, 5.16, 25.98], [-6.03, 8.68, 27.23], [-6.03, 11.11, 28.26], [-4.02, 7.59, 28.73], [-4.02, 10.21, 30.19], [-5.97, 5.36, 31.39], [-6.05, 9.25, 31.93], [-7.99, 4.42, 32.95], [-7.95, 7.13, 34.72], [-6.09, 3.25, 34.95], [-6.0, 5.7, 35.98], [-12.05, 14.3, 7.37], [0.0, 2.1, 8.22], [0.01, 5.91, 8.81], [-12.07, 8.63, 10.18], [-12.06, 11.13, 11.28], [-0.0, 0.3, 11.94], [0.0, 2.82, 13.03], [0.0, 5.44, 14.49], [-12.06, 9.25, 14.96], [-12.06, 11.68, 15.99], [0.0, 0.54, 17.25], [0.0, 2.98, 18.27], [0.0, 6.78, 18.74], [-12.06, 9.4, 20.2], [-12.06, 11.93, 21.29], [0.0, 1.1, 21.94], [0.0, 3.63, 23.02], [0.0, 6.25, 24.48], [-12.06, 10.06, 24.95], [-12.06, 12.49, 25.98], [0.0, 1.35, 27.23], [0.0, 3.79, 28.26], [-12.06, 7.59, 28.73], [-12.06, 10.21, 30.19], [-12.11, 12.72, 31.29], [0.04, 1.83, 31.86], [0.06, 4.33, 32.99], [-0.3, 6.97, 34.34], [-11.99, 11.03, 35.01], [-12.17, 13.57, 35.7], [-2.0, 6.98, 7.37], [-4.02, 2.1, 8.22], [-4.01, 5.91, 8.81], [-2.01, 1.3, 10.18], [-2.01, 3.81, 11.28], [-2.01, 7.62, 11.94], [-4.02, 2.82, 13.03], [-4.02, 5.44, 14.49], [-2.01, 1.92, 14.96], [-2.01, 4.35, 15.99], [-2.01, 7.87, 17.25], [-4.02, 2.98, 18.27], [-4.02, 6.78, 18.74], [-2.01, 2.07, 20.2], [-2.01, 4.61, 21.29], [-2.01, 8.43, 21.94], [-4.02, 3.63, 23.02], [-4.02, 6.25, 24.48], [-2.01, 2.73, 24.95], [-2.01, 5.16, 25.98], [-2.01, 8.68, 27.23], [-4.02, 3.79, 28.26], [0.0, 7.59, 28.73], [-2.01, 2.88, 30.19], [-2.06, 5.34, 31.4], [-2.01, 9.17, 31.87], [-3.89, 4.29, 33.21], [-4.12, 6.93, 34.69], [-1.86, 3.17, 34.96], [-1.14, 5.44, 36.3], [-2.72, 8.66, 61.79], [-4.05, 3.78, 61.04], [-2.23, 2.03, 60.03], [-4.07, 3.78, 58.23], [-2.24, 2.03, 57.28], [-2.71, 8.66, 56.36], [-2.25, 2.03, 54.53], [-2.72, 8.66, 53.6], [-4.05, 3.78, 52.67], [-2.73, 8.66, 50.83], [-4.06, 3.78, 49.9], [-2.23, 2.03, 48.97], [-4.07, 3.78, 47.14], [-2.24, 2.03, 46.2], [-2.71, 8.66, 45.27], [-2.25, 2.03, 43.44], [-2.72, 8.67, 42.51], [-4.05, 3.79, 41.51], [-2.74, 8.71, 39.69], [-4.05, 3.83, 38.73], [-2.23, 2.08, 37.68], [-1.57, 4.48, 61.79], [-0.89, 6.92, 61.04], [0.93, 5.17, 60.03], [-0.91, 6.92, 58.23], [0.91, 5.17, 57.28], [-1.56, 4.48, 56.36], [0.91, 5.17, 54.53], [-1.57, 4.48, 53.6], [-0.89, 6.92, 52.67], [-1.58, 4.48, 50.83], [-0.9, 6.92, 49.9], [0.93, 5.17, 48.97], [-0.91, 6.92, 47.14], [0.92, 5.17, 46.2], [-1.56, 4.48, 45.27], [0.91, 5.17, 43.44], [-1.57, 4.48, 42.51], [-0.88, 6.93, 41.55], [-1.62, 4.51, 39.7], [-0.87, 7.02, 38.82], [0.95, 5.1, 37.97], [-11.34, 10.76, 61.79], [-10.66, 13.2, 61.04], [-8.84, 11.45, 60.03], [-10.68, 13.2, 58.23], [-8.85, 11.45, 57.28], [-11.33, 10.76, 56.36], [-8.86, 11.45, 54.53], [-11.34, 10.76, 53.6], [-10.66, 13.2, 52.67], [-11.35, 10.76, 50.83], [-10.67, 13.2, 49.9], [-8.84, 11.45, 48.97], [-10.68, 13.2, 47.14], [-8.85, 11.45, 46.2], [-11.33, 10.76, 45.27], [-8.86, 11.45, 43.44], [-11.33, 10.74, 42.52], [-10.65, 13.18, 41.55], [-11.35, 10.7, 39.73], [-10.63, 13.17, 38.8], [-8.93, 11.3, 37.84], [-0.42, 0.29, 61.79], [0.26, 2.73, 61.04], [-12.0, 8.31, 60.03], [0.24, 2.73, 58.23], [-12.01, 8.31, 57.28], [-0.41, 0.29, 56.36], [-12.02, 8.31, 54.53], [-0.42, 0.29, 53.6], [0.26, 2.73, 52.67], [-0.43, 0.29, 50.83], [0.25, 2.73, 49.9], [-12.0, 8.31, 48.97], [0.24, 2.73, 47.14], [-12.01, 8.31, 46.2], [-0.41, 0.29, 45.27], [-12.02, 8.31, 43.44], [-0.41, 0.28, 42.52], [0.25, 2.73, 41.54], [-0.39, 0.31, 39.72], [0.24, 2.69, 38.8], [-12.02, 8.31, 37.65], [-7.03, 9.71, 61.79], [-8.36, 4.83, 61.04], [-4.53, 10.41, 60.03], [-8.38, 4.82, 58.23], [-4.54, 10.41, 57.28], [-7.02, 9.71, 56.36], [-4.55, 10.41, 54.53], [-7.03, 9.71, 53.6], [-8.36, 4.83, 52.67], [-7.04, 9.71, 50.83], [-8.37, 4.83, 49.9], [-4.53, 10.41, 48.97], [-8.38, 4.82, 47.14], [-4.54, 10.41, 46.2], [-7.02, 9.71, 45.27], [-4.55, 10.41, 43.44], [-7.03, 9.71, 42.5], [-8.35, 4.83, 41.53], [-7.05, 9.71, 39.7], [-8.37, 4.82, 38.74], [-4.54, 10.35, 37.76], [-10.19, 6.57, 61.79], [-9.51, 9.01, 61.04], [-7.69, 7.27, 60.03], [-9.53, 9.01, 58.23], [-7.7, 7.27, 57.28], [-10.18, 6.57, 56.36], [-7.71, 7.27, 54.53], [-10.19, 6.57, 53.6], [-9.51, 9.01, 52.67], [-10.2, 6.57, 50.83], [-9.52, 9.01, 49.9], [-7.69, 7.27, 48.97], [-9.53, 9.01, 47.14], [-7.7, 7.27, 46.2], [-10.18, 6.57, 45.27], [-7.71, 7.27, 43.44], [-10.18, 6.56, 42.52], [-9.51, 8.98, 41.54], [-10.21, 6.54, 39.71], [-9.55, 8.93, 38.8], [-7.66, 7.31, 37.78], [-5.88, 5.52, 61.79], [-5.2, 7.97, 61.04], [-3.38, 6.22, 60.03], [-5.22, 7.96, 58.23], [-3.39, 6.22, 57.28], [-5.87, 5.52, 56.36], [-3.4, 6.22, 54.53], [-5.88, 5.52, 53.6], [-5.2, 7.97, 52.67], [-5.89, 5.52, 50.83], [-5.21, 7.97, 49.9], [-3.38, 6.22, 48.97], [-5.22, 7.96, 47.14], [-3.39, 6.22, 46.2], [-5.87, 5.52, 45.27], [-3.4, 6.22, 43.44], [-5.88, 5.52, 42.51], [-5.19, 7.96, 41.53], [-5.87, 5.54, 39.67], [-5.2, 7.98, 38.8], [-3.4, 6.31, 37.55]], "largest_force_eV_per_A": 0.026}, "notes_on_the_results": {"warnings": ["The joined cell has next to no gap in r²SCAN, so the offsets depend on how the states there are filled."]}, "run_times": ["structure search with the learned potential PET-MAD and D3 (267 atoms): 356 s on 16 vCPUs (AMD EPYC).", "r²SCAN+rVV10 potentials and edges of a bulk crystal in our DFT code, 2 runs (3 to 10 atoms): 4 to 6 s each on 16 vCPUs (AMD EPYC).", "HSE06 band edges of a bulk crystal in our DFT code, 2 runs (3 to 10 atoms): 9 to 19 s each on 16 vCPUs (AMD EPYC).", "r²SCAN+rVV10 relaxation of a slab in our DFT code, 3 runs (120 to 267 atoms): 72 to 1,340 s each on 16 vCPUs (AMD EPYC, Intel Xeon).", "r²SCAN+rVV10 single point of a slab in our DFT code (267 atoms): 724 s on 60 vCPUs (AMD EPYC).", "r²SCAN+rVV10 single point of a slab in our DFT code, 2 runs (120 to 147 atoms): 143 to 179 s each on 16 vCPUs (AMD EPYC, Intel Xeon)."]}